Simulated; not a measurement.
{"reaction": "ZrH3Cl + BH3 → ZrH4 + BH2Cl", "what": "Exchange of ligands in the gas: Cl on Zr changes places with H on the B of BH3.", "about": "One reaction of two uncharged molecules in the gas. The first is a precursor for atomic layer or chemical vapour deposition, a fragment of one or the product of its earlier exchanges, and the other a co-reactant, etchant, by-product or radical that it may meet. Such reactions run where doses overlap, and are only analogues of those on a surface. The reaction was listed by rule, so the same pair may react faster in another way, and its molecules may never have been made. Each is taken as a monomer, though some, such as BH3 and many of Al's, dimerise. Formulas show which atoms are joined, and no multiple bonds.", "method": {"program": "PySCF 2.15.1, in Gaussian basis sets with density fitting. Elements beyond Kr have scalar-relativistic core potentials, and lighter ones no relativity.", "search": "The learned potential OrbMol-v2 searched each molecule's shapes, conformers and spins. It sought the path from random guesses with the bonds half made, and by drawing the free molecules together, and followed each saddle down on both sides. Isomers of one complex are taken to interconvert freely.", "structures": "The lowest few forms of each molecule and the lowest path's saddles were relaxed in ωB97X-D3(BJ), in def2-TZVP with def2-SVP on C and H. So were that path's intermediates, and the reactants' complex and the deepest one where the potential binds them by over 34 kJ/mol, in one whole spin. That functional also gave the harmonic vibrations (by finite differences), the dipoles, the Mayer bond orders and the Hirshfeld charges, whose free atoms are spherical, spin-restricted Hartree–Fock ones.", "energies": "Single points on those structures in def2-TZVPD, with no counterpoise correction. ωB97M-V is the main method, and each molecule has the spin that is lowest in it. Open shells are unrestricted, and so is a singlet saddle, pair's complex or molecule with a partly filled d shell, where ωB97X-D3(BJ) finds that lower. Those states were tested for stability only in that functional, from which the others start. The d⁰ molecules of Cr, Ru and Os were tested too, unless a doubt says otherwise, but are taken as open shells only where all four functionals prefer that by 8 kJ/mol or more, since exact exchange favours it. Other singlet molecules are restricted and untested. r²SCAN has no exact exchange, and usually puts barriers too low. Spin–orbit coupling is left out, but for the levels of free O, OH and halogen atoms, which are from separate first-order PBE0 runs in our DFT code.", "CCSD(T)": "On restricted Hartree–Fock orbitals with a frozen core, in def2-TZVPP, plus MP2's change on going to def2-QZVPP. It isn't extrapolated to a complete basis. Transition metals' outer s and p shells, and the d shells of Ga to Br and In to I, are correlated in these valence bases with no counterpoise correction, which overbinds their saddles and complexes (by up to 26 kJ/mol, or 39%, in a few tests in MP2).", "thermal_terms": "Ideal gases at 1 bar, of rigid rotors with unscaled harmonic vibrations, each in one conformer. The entropy of modes under about 100 cm⁻¹ is damped by Grimme's formula. All the methods share these terms.", "rates": "Transition-state theory from the free reactants over each saddle, with Eckart's tunnelling. That is in series with their meeting, as hard spheres 5 Å across, and with the products' parting, by detailed balance with such a meeting (or for a single product, with its falling apart at kT/h). They're forward rates, in the limit of high pressure, with any complex in a steady state. An error of 10 kJ/mol changes one eightfold at 300 °C. The shared entropies' error can be tenfold too, and isn't in the spread."}, "known_errors": ["Against measurements on small molecules, ωB97M-V missed three of our five marks. Its reaction enthalpies are off by 7 kJ/mol on average (8%) in 27 cases with no transition metal, which passed, and by 20 (24%) in 14 with one, which missed. Its 16 rates of abstraction are off threefold on average, which passed. Its 12 other rates are off twentyfold, and their changes between like cases by 106%, which missed. The worst are its only two of transition metals: Ti(NMe2)4 with NH3 is ten million times too slow, for no known reason, and Fe(CO)4 with H2, which changes spin, 20,000 times too fast. Its 20 activation energies are off by 7 kJ/mol (42%), which missed. In that order CCSD(T), which lacks that Ti case, is off by 6%, 16%, elevenfold, eightfold and 21%. Four more cases have no calculated rate. Nearly all the rates are of silanes and germanes, and none is of Mo, W, Ru, Rh or Ir, nor of an exchange between centres, a silylation, an addition to an oxo or a transfer of O.", "In 47 random cases with a rate, most of them small, a separate search from other random starts gave one over ten times higher in 1 (2%), by 300,000 times, and over ten times lower in 2.", "DFT refines only the potential's lowest saddle for a stage, unless that fails. "], "molecules": {"ZrH3Cl": {"spin": "singlet", "reacting_bonds": ["Zr–Cl 2.31 Å, order 1.12"], "charges_e": ["Zr +0.70"], "dipole_D": 0.73, "symmetry_number": 3}, "BH3": {"spin": "singlet", "reacting_bonds": ["B–H 1.20 Å, order 0.98"], "charges_e": ["B +0.18"], "dipole_D": 0.0, "symmetry_number": 6}, "ZrH4": {"spin": "singlet", "reacting_bonds": ["Zr–H 1.85 Å, order 0.96"], "charges_e": ["Zr +0.73"], "dipole_D": 0.0, "symmetry_number": 12}, "BH2Cl": {"spin": "singlet", "reacting_bonds": ["B–Cl 1.74 Å, order 1.32"], "charges_e": ["B +0.17"], "dipole_D": 0.64, "symmetry_number": 2}}, "reaction_enthalpy_at_298_K_kJ_mol": {"ωB97M-V": 122.9, "PW6B95-D3(BJ)": 123.8, "PBE0-D3(BJ)": 122.0, "r²SCAN-D4": 127.5, "CCSD(T)": 131.7, "range": "9.7 kJ/mol, 8% of their mean size", "signs": "agree"}, "of_which_zero_point_kJ_mol": -3.4, "reaction_entropy_at_298_K_J_mol_K": -1.2, "ωB97M-V_reaction_free_energy_at_1_bar_kJ_mol": {"100 °C": 123.4, "200 °C": 123.6, "300 °C": 123.8, "400 °C": 124.1}, "paths": [{"whole_spin": "singlet", "tries": 64, "path": "The lowest found. A lower one may exist.", "stages": [{"no_barrier": "On the potential the free reactants can fall together into the products' complex with no barrier. ωB97X-D3(BJ) single points at 23 places on that approach, from +1 to -106 kJ/mol over those molecules in their lowest spins, show none over 4 kJ/mol, though one between two of them wouldn't show, and that functional and basis tend to bind more than ωB97M-V does."}], "lowest_complexes_found": [{"what": "the reactants' complex", "enthalpy_over_the_free_reactants_at_298_K_kJ_mol": {"ωB97M-V": -239.6, "PW6B95-D3(BJ)": -255.3, "PBE0-D3(BJ)": -262.0, "r²SCAN-D4": -259.0, "range": "22.4 kJ/mol, 9% of their mean size", "signs": "agree"}, "entropy_at_298_K_J_mol_K": -143.7, "parting": ["Zr–Cl 2.33 Å, order 1.10", "B–H 1.26 Å, order 0.71"], "forming": ["Zr–H 2.09 Å, order 0.26", "B–Cl 4.00 Å, order 0.00"], "other_bonds_between_the_two": ["Zr–B 2.27 Å, order 0.56", "Zr–H 2.09 Å, order 0.26", "H–B 1.26 Å, order 0.70"], "charge_on_the_first_reactants_atoms_e": 0.12}]}], "rates": {"no_saddle": "The methods enter only by the reaction's free energy, so their agreement says nothing of the rate's error.", "°C": [100, 200, 300, 400], "log10_rate_constant_cm3_per_molecule_and_s": {"ωB97M-V": [-26.7, -23.0, -20.6, -18.9], "PW6B95-D3(BJ)": [-26.8, -23.1, -20.7, -19.0], "PBE0-D3(BJ)": [-26.6, -22.9, -20.5, -18.8], "r²SCAN-D4": [-27.3, -23.5, -21.0, -19.3], "CCSD(T)": [-27.9, -24.0, -21.4, -19.6], "range": [1.3, 1.1, 0.9, 0.8]}, "ωB97M-V_log10_chance_per_collision": [-17.5, -13.8, -11.5, -9.8], "ωB97M-V_limited_at_300_°C_by": "the products' parting, so this is only a ceiling, and the need to line up can make the real rate far lower"}, "doubts": ["Some of these results are doubtful; see the notes after them."], "notes_on_the_results": {"doubts": ["At 100 °C and 1 bar a complex's free energy in ωB97M-V is 186 kJ/mol under both the free reactants' and the products'. So once collisions have cooled it the pair can be held there, and the products may come far more slowly than this rate, which counts only free reactants."]}, "run_times": ["search over shapes, conformers and spins, with the learned potential OrbMol-v2, 4 runs (4 to 5 atoms): 9 to 13 s each on 4 vCPUs (AMD EPYC, Intel Xeon).", "ωB97X-D3(BJ) relaxations and vibrations, and single points in four functionals, in PySCF, 4 runs (4 to 5 atoms): 14 to 47 s each on 4 vCPUs (AMD EPYC, Intel Xeon).", "search for a reaction's path, with the learned potential OrbMol-v2 (9 atoms): 202 s on 16 vCPUs (AMD EPYC).", "ωB97X-D3(BJ) single points along a path, in PySCF (9 atoms): 132 s on 4 vCPUs (AMD EPYC).", "ωB97X-D3(BJ) relaxation of a complex, its vibrations, and single points in four functionals, in PySCF (9 atoms): 200 s on 4 vCPUs (AMD EPYC).", "CCSD(T) in a triple-zeta basis, and MP2 in that and a quadruple-zeta one, in PySCF, 4 runs (4 to 5 atoms): 5 to 60 s each on 4 vCPUs (AMD EPYC, Intel Xeon)."]}